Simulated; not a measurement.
{"series": "Adsorption of OHx on Ir(111), with a quarter layer of O in fcc hollows (2×2)", "what_changes": "the number of H", "about": "These values are gathered from the members' own records, and the series may have further members that aren't given here. A pair of members is compared in the methods that have both. The methods disagree on it if two put it in opposite orders, each by more than any stated margin, and it's otherwise too close to tell if one is within that margin. Signs are counted likewise. A percentage is null where the mean size is within the margin. Agreement between methods doesn't show that they're right.", "quantities": [{"quantity": "adsorption energy, in eV", "methods_and_checks": ["Plane-wave PAW DFT, with one adsorbate in a periodic slab's cell. A learned potential proposed the poses, r²SCAN+rVV10 relaxed the best, and the other functionals took its lowest structure, which they relaxed again on metals and left as it was elsewhere, so another form may be lower in them. Each value is for the lowest structure found in which the adsorbate stays whole, counted from the clean slab and the free adsorbate, and is negative for binding. A member that reacted in every start, or in effect in its lowest structure, is missing. Reactions weren't searched for and no barrier was calculated, so a member with no remark on a lower product may be only metastable too. Members can also differ in their cell, as each one's coverage shows, and unlike surfaces in their slab's thickness and in how fully they're ended."], "members": [{"member": "O", "note": "1.0 per nm²; O bonded to the surface's Ir at 2.01 Å; its class is unchecked against measurements", "r²SCAN+rVV10": -4.51, "rev-vdW-DF2": -4.69, "vdW-DF2": -4.09, "RPBE": -4.06}, {"member": "OH", "note": "1.0 per nm²; O bonded to the surface's Ir at 1.95 Å; its class is unchecked against measurements", "r²SCAN+rVV10": -2.81, "rev-vdW-DF2": -2.91, "vdW-DF2": -2.53, "RPBE": -2.37}, {"member": "H2O", "note": "1.0 per nm²; O bonded to the surface's Ir at 2.23 Å; its class is unchecked against measurements", "r²SCAN+rVV10": -0.9, "rev-vdW-DF2": -0.72, "vdW-DF2": -0.49, "RPBE": -0.25}], "agreement": {"margin": 0.05, "all methods": {"on_each_member's_sign": {"agree": 3, "disagree": 0}, "on_each_pair's_order": {"agree": 3, "disagree": 0}}, "rev-vdW-DF2 against r²SCAN+rVV10": {"on_each_member's_sign": {"agree": 3, "disagree": 0}, "on_each_pair's_order": {"agree": 3, "disagree": 0}, "mean_difference": -0.0333, "mean_absolute_difference_as_percent_of_the_mean_size": 5.6, "mean_absolute_difference_in_changes_between_members_as_percent_of_their_mean_size": 10.0}, "vdW-DF2 against r²SCAN+rVV10": {"on_each_member's_sign": {"agree": 3, "disagree": 0}, "on_each_pair's_order": {"agree": 3, "disagree": 0}, "mean_difference": 0.37, "mean_absolute_difference_as_percent_of_the_mean_size": 13.5, "mean_absolute_difference_in_changes_between_members_as_percent_of_their_mean_size": 3.9}, "RPBE against r²SCAN+rVV10": {"on_each_member's_sign": {"agree": 3, "disagree": 0}, "on_each_pair's_order": {"agree": 3, "disagree": 0}, "mean_difference": 0.513, "mean_absolute_difference_as_percent_of_the_mean_size": 18.7, "mean_absolute_difference_in_changes_between_members_as_percent_of_their_mean_size": 5.8}}}]}